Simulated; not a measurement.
{"formula": "Ga2AlSb3", "space_group": "I-4m2", "property": "infrared spectrum", "method": {"name": "r²SCAN+rVV10, from the harmonic vibrations at Γ and the Born charges, with the response to a field in r²SCAN", "program": "dft", "known_error": "In our tests of r²SCAN on 200 measured infrared and Raman lines of 41 crystals, half of the frequencies were within 1.6% and nine in ten within 7%, soft ones worst, but no intensity was compared with a measurement."}, "notes": ["By symmetry, the optical modes are 2A1, seen in Raman spectra alone; and 3B2 + 5E, seen in both Raman and infrared spectra.", "Only a few kinds of bond are examined in naming a mode's motion, so it may also stretch others.", "The lines are at their harmonic, transverse frequencies. Stability away from Γ wasn't calculated. Intensities are areas, averaged over directions and for a mole of the formula as it's written. A relative one has the largest as 100, and is null where symmetry forbids the line. Brackets give the direction of the field that is absorbed. Only the main shares of the kinetic energy are given.", "The values leave out spin–orbit coupling.", "The remaining notes are on the crystal's structure and ground state.", "Without spin–orbit coupling, a narrow gap in r²SCAN+rVV10 of a compound of Sb, Te, Hg or Tl can be too wide as well as too narrow.", "With spin–orbit coupling a gap in r²SCAN+rVV10 is usually too narrow, so it needn't be nearer the real one than the gap without."], "structure": {"cell": {"a": 4.329, "c": 18.37}, "sites": [["Ga", "4e", 0, 0, 0.3328], ["Al", "2a", 0, 0, 0], ["Sb", "2c", 0, 0.5, 0.25], ["Sb", "4f", 0, 0.5, 0.584]], "relaxed_in": "r²SCAN+rVV10", "starting_structure": "a guess, made by putting other elements into another crystal's structure, and relaxing or resizing it with learned potentials"}, "values": {"infrared_active_lines": 8, "strongest_line_cm-1": 311, "its_intensity_km_per_mol": 294, "total_intensity_km_per_mol": 801, "highest_polar_longitudinal_frequency_cm-1": 341, "lines": [{"frequency_cm-1": 57, "symmetry": "E (⊥ c)", "relative_intensity": 0, "raman_active": true, "kinetic_energy": "Sb 59%, Ga 41%"}, {"frequency_cm-1": 62, "symmetry": "E (⊥ c)", "relative_intensity": 0, "raman_active": true, "kinetic_energy": "Sb 76%"}, {"frequency_cm-1": 129, "symmetry": "A1", "relative_intensity": null, "raman_active": true, "kinetic_energy": "Sb 78%, Ga 22%"}, {"frequency_cm-1": 138, "symmetry": "B2 (∥ c)", "relative_intensity": 0, "raman_active": true, "kinetic_energy": "Sb 90%"}, {"frequency_cm-1": 207, "symmetry": "E (⊥ c)", "relative_intensity": 6, "raman_active": true, "kinetic_energy": "Ga 59%, Sb 41%", "motion": "stretches Ga–Sb"}, {"frequency_cm-1": 218, "symmetry": "E (⊥ c)", "relative_intensity": 69, "raman_active": true, "kinetic_energy": "Ga 61%, Sb 38%", "motion": "stretches Ga–Sb"}, {"frequency_cm-1": 221, "symmetry": "A1", "relative_intensity": null, "raman_active": true, "kinetic_energy": "Ga 78%, Sb 22%", "motion": "stretches Ga–Sb"}, {"frequency_cm-1": 224, "symmetry": "B2 (∥ c)", "relative_intensity": 47, "raman_active": true, "kinetic_energy": "Ga 67%, Sb 33%", "motion": "stretches Ga–Sb"}, {"frequency_cm-1": 311, "symmetry": "E (⊥ c)", "relative_intensity": 100, "raman_active": true, "kinetic_energy": "Al 81%, Sb 18%", "motion": "stretches Al–Sb"}, {"frequency_cm-1": 336, "symmetry": "B2 (∥ c)", "relative_intensity": 49, "raman_active": true, "kinetic_energy": "Al 91%", "motion": "stretches Al–Sb"}]}, "ground_state": {"method": "r²SCAN+rVV10", "program": "dft", "energy_above_hull_meV_per_atom": 3, "magnetic_order": "none"}, "notes_on_the_results": {"notes": ["The Born charges, as means over directions and each element's atoms, are 1.79 for Ga, 1.68 for Al and −1.76 for Sb."]}, "run_times": {"this_property": ["r²SCAN+rVV10 finite-difference Γ-point phonons with their ground state (6 atoms, 147 k-points): 28 s on 16 vCPUs (AMD EPYC).", "r²SCAN DFPT permittivity and Born charges with their ground state (6 atoms, 147 k-points, 1,176-point k-mesh for the density and further k-points of its own for the field's response): 60 s on 16 vCPUs (AMD EPYC).", "Together these used 23 vCPU-minutes."]}}